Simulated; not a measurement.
{"reaction": "WCl5 + PH3 → W(PH2)Cl4 + HCl", "what": "Protolysis in the gas: the PH2 of PH3 takes the place of Cl on W, and that leaves with its H.", "about": "One reaction of two uncharged molecules in the gas. The first is a precursor for atomic layer or chemical vapour deposition, a fragment of one or the product of its earlier exchanges, and the other a co-reactant, etchant, by-product or radical that it may meet. Such reactions run where doses overlap, and are only analogues of those on a surface. The reaction was listed by rule, so the same pair may react faster in another way, and its molecules may never have been made. Each is taken as a monomer, though some, such as BH3 and many of Al's, dimerise. Formulas show which atoms are joined, and no multiple bonds.", "method": {"program": "PySCF 2.15.1, in Gaussian basis sets with density fitting. Elements beyond Kr have scalar-relativistic core potentials, and lighter ones no relativity.", "search": "The learned potential OrbMol-v2 searched each molecule's shapes, conformers and spins. It sought the path from random guesses with the bonds half made, and by drawing the free molecules together, and followed each saddle down on both sides. Isomers of one complex are taken to interconvert freely.", "structures": "The lowest few forms of each molecule and the lowest path's saddles were relaxed in ωB97X-D3(BJ), in def2-TZVP with def2-SVP on C and H. So were that path's intermediates, and the reactants' complex and the deepest one where the potential binds them by over 34 kJ/mol, in one whole spin. That functional also gave the harmonic vibrations (by finite differences), the dipoles, the Mayer bond orders and the Hirshfeld charges, whose free atoms are spherical, spin-restricted Hartree–Fock ones.", "energies": "Single points on those structures in def2-TZVPD, with no counterpoise correction. ωB97M-V is the main method, and each molecule has the spin that is lowest in it. Open shells are unrestricted, and so is a singlet saddle, pair's complex or molecule with a partly filled d shell, where ωB97X-D3(BJ) finds that lower. Those states were tested for stability only in that functional, from which the others start. The d⁰ molecules of Cr, Ru and Os were tested too, unless a doubt says otherwise, but are taken as open shells only where all four functionals prefer that by 8 kJ/mol or more, since exact exchange favours it. Other singlet molecules are restricted and untested. r²SCAN has no exact exchange, and usually puts barriers too low. Spin–orbit coupling is left out, but for the levels of free O, OH and halogen atoms, which are from separate first-order PBE0 runs in our DFT code.", "CCSD(T)": "On restricted Hartree–Fock orbitals with a frozen core, in def2-TZVPP, plus MP2's change on going to def2-QZVPP. It isn't extrapolated to a complete basis. Transition metals' outer s and p shells, and the d shells of Ga to Br and In to I, are correlated in these valence bases with no counterpoise correction, which overbinds their saddles and complexes (by up to 26 kJ/mol, or 39%, in a few tests in MP2).", "thermal_terms": "Ideal gases at 1 bar, of rigid rotors with unscaled harmonic vibrations, each in one conformer. The entropy of modes under about 100 cm⁻¹ is damped by Grimme's formula. All the methods share these terms.", "rates": "Transition-state theory from the free reactants over each saddle, with Eckart's tunnelling. That is in series with their meeting, as hard spheres 5 Å across, and with the products' parting, by detailed balance with such a meeting (or for a single product, with its falling apart at kT/h). They're forward rates, in the limit of high pressure, with any complex in a steady state. An error of 10 kJ/mol changes one eightfold at 300 °C. The shared entropies' error can be tenfold too, and isn't in the spread."}, "known_errors": ["Against measurements on small molecules, ωB97M-V missed three of our five marks. Its reaction enthalpies are off by 7 kJ/mol on average (8%) in 27 cases with no transition metal, which passed, and by 20 (24%) in 14 with one, which missed. Its 16 rates of abstraction are off threefold on average, which passed. Its 12 other rates are off twentyfold, and their changes between like cases by 106%, which missed. The worst are its only two of transition metals: Ti(NMe2)4 with NH3 is ten million times too slow, for no known reason, and Fe(CO)4 with H2, which changes spin, 20,000 times too fast. Its 20 activation energies are off by 7 kJ/mol (42%), which missed. In that order CCSD(T), which lacks that Ti case, is off by 6%, 16%, elevenfold, eightfold and 21%. Four more cases have no calculated rate. Nearly all the rates are of silanes and germanes, and none is of Mo, W, Ru, Rh or Ir, nor of an exchange between centres, a silylation, an addition to an oxo or a transfer of O.", "In 47 random cases with a rate, most of them small, a separate search from other random starts gave one over ten times higher in 1 (2%), by 300,000 times, and over ten times lower in 2.", "DFT refines only the potential's lowest saddle for a stage, unless that fails. "], "molecules": {"WCl5": {"spin": "doublet", "reacting_bonds": ["W–Cl 2.30 Å, order 1.10"], "charges_e": ["W +0.51"], "dipole_D": 0.77, "symmetry_number": 6}, "PH3": {"spin": "singlet", "reacting_bonds": ["H–P 1.42 Å, order 0.98"], "dipole_D": 0.72, "symmetry_number": 3}, "W(PH2)Cl4": {"spin": "doublet", "reacting_bonds": ["W–P 2.33 Å, order 1.36"], "charges_e": ["W +0.43"], "dipole_D": 1.57, "symmetry_number": 1}, "HCl": {"spin": "singlet", "reacting_bonds": ["H–Cl 1.28 Å, order 0.99"], "dipole_D": 1.26, "symmetry_number": 1}}, "reaction_enthalpy_at_298_K_kJ_mol": {"ωB97M-V": 34.6, "PW6B95-D3(BJ)": 30.6, "PBE0-D3(BJ)": 25.3, "r²SCAN-D4": 31.4, "CCSD(T)": 26.2, "range": "9.3 kJ/mol, 31% of their mean size", "signs": "agree"}, "of_which_zero_point_kJ_mol": -1.0, "reaction_entropy_at_298_K_J_mol_K": 4.4, "ωB97M-V_reaction_free_energy_at_1_bar_kJ_mol": {"100 °C": 32.7, "200 °C": 31.7, "300 °C": 30.4, "400 °C": 28.9}, "paths": [{"whole_spin": "doublet", "tries": 240, "path": "The lowest found. A lower one may exist.", "stages": [{"saddle_between": "the reactants' complex and the products' complex, by descents in DFT", "imaginary_mode_cm-1": "703i", "enthalpy_over_the_free_reactants_at_298_K_kJ_mol": {"ωB97M-V": 69.4, "PW6B95-D3(BJ)": 64.4, "PBE0-D3(BJ)": 49.9, "r²SCAN-D4": 58.9, "CCSD(T)": 66.5, "range": "19.5 kJ/mol, 32% of their mean size", "signs": "agree"}, "of_which_zero_point_kJ_mol": -0.7, "entropy_at_298_K_J_mol_K": -150.2, "parting": ["W–Cl 2.64 Å, order 0.48", "H–P 1.79 Å, order 0.37"], "forming": ["W–P 2.52 Å, order 0.87", "H–Cl 1.46 Å, order 0.58"], "charge_on_the_first_reactants_atoms_e": -0.12, "spin_on_them": 1.01, "structure_Å": "W 0.00 0.00 0.00; Cl -1.66 -1.20 -1.66; Cl -1.98 0.44 0.97; Cl 0.11 1.76 -1.47; Cl 1.61 0.93 1.25; Cl 0.44 -2.05 0.94; P 1.30 -1.07 -1.88; H -0.38 -1.49 -2.30; H 2.27 -1.93 -1.32; H 2.11 -0.09 -2.48"}], "lowest_complexes_found": [{"what": "the reactants' complex", "enthalpy_over_the_free_reactants_at_298_K_kJ_mol": {"ωB97M-V": -67.3, "PW6B95-D3(BJ)": -71.6, "PBE0-D3(BJ)": -78.4, "r²SCAN-D4": -70.1, "range": "11.1 kJ/mol, 15% of their mean size", "signs": "agree"}, "entropy_at_298_K_J_mol_K": -148.2, "parting": ["W–Cl 2.27 Å, order 1.14", "H–P 1.41 Å, order 0.95"], "forming": ["W–P 2.54 Å, order 0.67", "H–Cl 3.12 Å, order 0.00"], "charge_on_the_first_reactants_atoms_e": -0.29, "spin_on_them": 0.98}]}], "rates": {"°C": [100, 200, 300, 400], "log10_rate_constant_cm3_per_molecule_and_s": {"ωB97M-V": [-23.8, -21.6, -20.1, -19.1], "PW6B95-D3(BJ)": [-23.1, -21.1, -19.7, -18.7], "PBE0-D3(BJ)": [-21.1, -19.5, -18.4, -17.5], "r²SCAN-D4": [-22.4, -20.5, -19.2, -18.2], "CCSD(T)": [-23.4, -21.3, -19.9, -18.8], "range": [2.7, 2.1, 1.7, 1.6]}, "ωB97M-V_log10_chance_per_collision": [-14.4, -12.3, -10.8, -9.8], "ωB97M-V_limited_at_300_°C_by": "a saddle", "ωB97M-V_tunnelling_factor_at_the_highest_saddle": [1.4, 1.2, 1.2, 1.1]}, "doubts": ["An open 5d shell has strong spin–orbit coupling, which is left out, and can move these energies by tens of kJ/mol."], "run_times": ["search over shapes, conformers and spins, with the learned potential OrbMol-v2, 4 runs (2 to 8 atoms): 10 to 28 s each on 4 vCPUs (AMD EPYC, Intel Xeon).", "ωB97X-D3(BJ) relaxations and vibrations, and single points in four functionals, in PySCF, 2 runs (6 to 8 atoms): 1,793 to 3,776 s each on 16 vCPUs (AMD EPYC).", "ωB97X-D3(BJ) relaxations and vibrations, and single points in four functionals, in PySCF, 2 runs (2 to 4 atoms): 8 to 21 s each on 4 vCPUs (AMD EPYC).", "search for a reaction's path, with the learned potential OrbMol-v2, 2 runs (10 atoms): 272 to 323 s each on 16 vCPUs (AMD EPYC, Intel Xeon).", "ωB97X-D3(BJ) saddle search and vibrations, and single points in four functionals, in PySCF (10 atoms): 3,612 s on 8 vCPUs (AMD EPYC).", "ωB97X-D3(BJ) relaxation of a complex, its vibrations, and single points in four functionals, in PySCF (10 atoms): 3,911 s on 8 vCPUs (AMD EPYC).", "CCSD(T) in a triple-zeta basis, and MP2 in that and a quadruple-zeta one, in PySCF (10 atoms): 16,029 s on 32 vCPUs (AMD EPYC).", "CCSD(T) in a triple-zeta basis, and MP2 in that and a quadruple-zeta one, in PySCF, 2 runs (6 to 8 atoms): 5,439 to 9,653 s each on 16 vCPUs (AMD EPYC).", "CCSD(T) in a triple-zeta basis, and MP2 in that and a quadruple-zeta one, in PySCF, 2 runs (2 to 4 atoms): 4 to 7 s each on 4 vCPUs (AMD EPYC)."]}